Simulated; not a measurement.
{"formula": "Cs3SbBr6", "space_group": "P4_2/m", "property": "Bader charges", "method": {"name": "r²SCAN+rVV10, with Bader's analysis of the density", "program": "our DFT code", "known_error": "In our tests on over 100 crystals, our DFT code's and VASP's mean charges of an element differed by 0.01 e in the median, and by about 0.3 e at most, in perchlorates, where our DFT code's match a calculation with all the electrons."}, "notes": ["A Bader charge is not an oxidation state: in a salt it's usually smaller, and in an alloy it also counts how the atoms share the space.", "Our own script averages the atoms' charges, and gives any maximum of the density on a bond between two like atoms of a non-metal or metalloid to those atoms.", "The values leave out spin–orbit coupling.", "The remaining notes are on the crystal's structure and ground state.", "The gap of a halide in r²SCAN+rVV10 is typically 25 to 35% too narrow, by our tests.", "With spin–orbit coupling a gap in r²SCAN+rVV10 is usually too narrow, so it needn't be nearer the real one than the gap without."], "caution": "The crystal's structure or ground state is in some doubt; see the notes after the results.", "structure": {"cell": {"a": 9.746, "c": 7.948}, "sites": [["Cs", "2a", 0, 0, 0], ["Cs", "4j", 0.4075, 0.2353, 0], ["Sb", "2c", 0, 0.5, 0], ["Br", "4j", 0.2759, 0.5798, 0], ["Br", "8k", 0.0674, 0.3051, 0.2488]], "relaxed_in": "r²SCAN+rVV10", "starting_structure": "a guess, made by putting other elements into another crystal's structure, and relaxing or resizing it with learned potentials"}, "values": {"mean_charges_e": {"Cs": 0.85, "Sb": 1.43, "Br": -0.66}, "mean_basin_volumes_Å3": {"Cs": 37.9, "Sb": 20.2, "Br": 40.0}}, "ground_state": {"method": "r²SCAN+rVV10", "program": "our DFT code", "energy_above_hull_meV_per_atom": 0, "magnetic_order": "none"}, "notes_on_the_results": {"notes": ["The remaining notes are on the crystal's structure and ground state.", "Learned potentials relaxed some other structures of this formula and put them higher, and DFT didn't calculate them, so one may still be lower."]}, "run_times": {"this_property": ["Our DFT code, r²SCAN+rVV10 single point with Bader charges (20 atoms, 54 k-points): 10 s on 16 vCPUs (AMD EPYC)."]}}